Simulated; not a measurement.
{"series": "Adsorption of compounds of Al on hydroxylated bixbyite In₂O₃(111), with 3.4 bridging OH per nm², beyond DFT", "what_changes": "the ligands", "about": "These values are gathered from the members' own records, and the series may have further members that aren't given here. A pair of members is compared in the methods that have both. The methods disagree on it if two put it in opposite orders, each by more than any stated margin, and it's otherwise too close to tell if one is within that margin. Signs are counted likewise. A percentage is null where the mean size is within the margin. Agreement between methods doesn't show that they're right.", "quantities": [{"quantity": "adsorption energy, in eV", "methods_and_checks": ["Plane-wave PAW DFT, with one adsorbate in a periodic slab's cell. A learned potential proposed the poses, r²SCAN+rVV10 relaxed the best, and the other functionals took its lowest structure, which they relaxed again on metals and left as it was elsewhere, so another form may be lower in them. Each value is for the lowest structure found in which the adsorbate stays whole, counted from the clean slab and the free adsorbate, and is negative for binding. A member that reacted in every start, or in effect in its lowest structure, is missing. Reactions weren't searched for and no barrier was calculated, so a member with no remark on a lower product may be only metastable too. Members can also differ in their cell, as each one's coverage shows, and unlike surfaces in their slab's thickness and in how fully they're ended. The methods beyond DFT are single points on r²SCAN+rVV10's structures. The RPA takes the whole slab and PBEsol's orbitals, and rSE adds renormalised single excitations. A CCSD(T)-corrected value is RPA+rSE's on the slab, or failing that r²SCAN+rVV10's, plus CCSD(T)'s difference from it on a capped cluster."], "members": [{"member": "AlCl3", "note": "0.6 per nm²; Al bonded to the surface's O at 1.76 Å, hydrogen-bonded; counted from the monomer, though its vapour can be largely dimers; the search also met a lower product of a reaction, at -3.80 eV in r²SCAN+rVV10; in r²SCAN+rVV10 its class is unchecked against measurements; in RPA+rSE its class is unchecked against measurements", "RPA+rSE": -3.06, "RPA": -2.93, "r²SCAN+rVV10": -3.27, "rev-vdW-DF2": -2.82, "RPBE-D3": -2.66, "HSE06-D3": -3.43, "ωB97M-V": -3.32}, {"member": "AlMe2Cl", "note": "0.6 per nm²; Al bonded to the surface's O at 1.81 Å; counted from the monomer, though its vapour can be largely dimers; the search also met a lower product of a reaction, at -2.85 eV in r²SCAN+rVV10; that product may have a partly filled band, so its energy may depend more than usual on the coverage; in r²SCAN+rVV10 its class is unchecked against measurements; its own record has a doubt; in RPA+rSE its class is unchecked against measurements", "RPA+rSE": -2.54, "RPA": -2.38, "r²SCAN+rVV10": -2.72, "rev-vdW-DF2": -2.28, "RPBE-D3": -2.12, "HSE06-D3": -2.82, "ωB97M-V": -2.76}, {"member": "AlMe3", "note": "0.6 per nm²; Al bonded to the surface's O at 1.84 Å; counted from the monomer, though its vapour can be largely dimers; the search also met a lower product of a reaction, at -2.59 eV in r²SCAN+rVV10; that product may have a partly filled band, so its energy may depend more than usual on the coverage; in r²SCAN+rVV10 its class is unchecked against measurements; its own record has a doubt; in RPA+rSE its class is unchecked against measurements", "RPA+rSE": -2.0, "RPA": -1.81, "r²SCAN+rVV10": -2.19, "rev-vdW-DF2": -1.73, "RPBE-D3": -1.59, "HSE06-D3": -2.24, "ωB97M-V": -2.2}], "agreement": {"margin": 0.05, "all methods": {"on_each_member's_sign": {"agree": 3, "disagree": 0}, "on_each_pair's_order": {"agree": 3, "disagree": 0}}, "RPA against RPA+rSE": {"on_each_member's_sign": {"agree": 3, "disagree": 0}, "on_each_pair's_order": {"agree": 3, "disagree": 0}, "mean_difference": 0.16, "mean_absolute_difference_as_percent_of_the_mean_size": 6.3, "mean_absolute_difference_in_changes_between_members_as_percent_of_their_mean_size": 5.7}, "r²SCAN+rVV10 against RPA+rSE": {"on_each_member's_sign": {"agree": 3, "disagree": 0}, "on_each_pair's_order": {"agree": 3, "disagree": 0}, "mean_difference": -0.193, "mean_absolute_difference_as_percent_of_the_mean_size": 7.6, "mean_absolute_difference_in_changes_between_members_as_percent_of_their_mean_size": 2.8}, "rev-vdW-DF2 against RPA+rSE": {"on_each_member's_sign": {"agree": 3, "disagree": 0}, "on_each_pair's_order": {"agree": 3, "disagree": 0}, "mean_difference": 0.257, "mean_absolute_difference_as_percent_of_the_mean_size": 10.1, "mean_absolute_difference_in_changes_between_members_as_percent_of_their_mean_size": 2.8}, "RPBE-D3 against RPA+rSE": {"on_each_member's_sign": {"agree": 3, "disagree": 0}, "on_each_pair's_order": {"agree": 3, "disagree": 0}, "mean_difference": 0.41, "mean_absolute_difference_as_percent_of_the_mean_size": 16.2, "mean_absolute_difference_in_changes_between_members_as_percent_of_their_mean_size": 1.9}, "HSE06-D3 against RPA+rSE": {"on_each_member's_sign": {"agree": 3, "disagree": 0}, "on_each_pair's_order": {"agree": 3, "disagree": 0}, "mean_difference": -0.297, "mean_absolute_difference_as_percent_of_the_mean_size": 11.7, "mean_absolute_difference_in_changes_between_members_as_percent_of_their_mean_size": 12.3}, "ωB97M-V against RPA+rSE": {"on_each_member's_sign": {"agree": 3, "disagree": 0}, "on_each_pair's_order": {"agree": 3, "disagree": 0}, "mean_difference": -0.227, "mean_absolute_difference_as_percent_of_the_mean_size": 8.9, "mean_absolute_difference_in_changes_between_members_as_percent_of_their_mean_size": 5.7}}}]}